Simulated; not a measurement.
{"formula": "SrAuGe3", "space_group": "I4mm", "property": "Bader charges", "method": {"name": "r²SCAN, with Bader's analysis of the density", "program": "our DFT code", "known_error": "In our tests on over 100 crystals, our DFT code's and VASP's mean charges of an element differed by 0.01 e in the median, and by about 0.3 e at most, in perchlorates, where our DFT code's match a calculation with all the electrons."}, "notes": ["Sites are numbered by element in the order of the structure's list, and are given only where an element's atoms differ by 0.05 e or more.", "A Bader charge is not an oxidation state: in a salt it's usually smaller, and in an alloy it also counts how the atoms share the space.", "Our own script averages the atoms' charges, and gives any maximum of the density on a bond between two like atoms of a non-metal or metalloid to those atoms.", "Electrons between the atoms, as in an electride, count as an atom's unless the density has a maximum there.", "The values leave out spin–orbit coupling."], "values": {"mean_charges_e": {"Sr": 1.45, "Au": -0.96, "Ge": -0.16}, "charges_of_unlike_sites_e": {"Ge1": -0.28, "Ge2": -0.1}, "mean_basin_volumes_Å3": {"Sr": 19.2, "Au": 26.1, "Ge": 21.1}}, "structure": {"cell": {"a": 4.611, "c": 10.206}, "sites": [["Sr", "2a", 0, 0, 0], ["Au", "2a", 0, 0, 0.3639], ["Ge", "2a", 0, 0, 0.6145], ["Ge", "4b", 0, 0.5, 0.2449]], "relaxed_in": "r²SCAN", "starting_structure": "a guess, made by putting other elements into a known structure and scaling its cell"}, "ground_state": {"method": "r²SCAN", "program": "our DFT code", "energy_above_hull_meV_per_atom": 47, "magnetic_order": "none"}, "run_times": {"this_property": ["Our DFT code, r²SCAN single point with Bader charges (5 atoms, 864 k-points): 27 s on 4 vCPUs (AMD EPYC)."]}}